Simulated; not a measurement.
{"series": "Paramagnetic defects on a site of Zn in crystalline InGaZnO₄, with Ga and Zn ordered in rows, at the charge +1", "what_changes": "what is there (a small v is a vacancy)", "about": "These values are gathered from the members' own records, and the series may have further members that aren't given here. A pair of members is compared in the methods that have both. The methods disagree on it if two put it in opposite orders, each by more than any stated margin, and it's otherwise too close to tell if one is within that margin. Signs are counted likewise. A percentage is null where the mean size is within the margin. Agreement between methods doesn't show that they're right.", "quantities": [{"quantity": "the principal hyperfine coupling of ⁶⁹Ga, for the shell and along the axis where it's largest in HSE06, in MHz", "methods_and_checks": ["These are calculated by DFT in VASP, in HSE06, a dielectric-dependent PBE0, r²SCAN and PBEsol, all at HSE06's static structure, with no spin–orbit coupling. Even in the hybrids, a small isotropic part can be off by tens of per cent or more for that reason, as each record's tests on radicals show. Each cell has one k-point. For the same spin density a coupling goes as 1/S. Against measured couplings, HSE06's median error in size was 7% for nuclei other than transition-metal guests' own, which passed our check, and 39% for those, which missed it: d³ and d⁵ ions were too small, and the d⁷ and d⁸ ions of Co, Ni and Cu too large."], "members": [{"member": "Li_Zn, S = 1", "HSE06": -41.5, "DD-PBE0": -41.2, "r²SCAN": -41.1, "PBEsol": -35.9}, {"member": "v_Zn, S = 1/2", "note": "perhaps not the lowest state", "HSE06": -31.9, "DD-PBE0": -31.5, "r²SCAN": -42.3, "PBEsol": -36.9}], "agreement": {"margin": 1.0, "all methods": {"on_each_member's_sign": {"agree": 2, "disagree": 0}, "on_each_pair's_order": {"agree": 0, "disagree": 1}}, "DD-PBE0 against HSE06": {"on_each_member's_sign": {"agree": 2, "disagree": 0}, "on_each_pair's_order": {"agree": 1, "disagree": 0}, "mean_difference": 0.35, "mean_absolute_difference_as_percent_of_the_mean_size": 1.0, "mean_absolute_difference_in_changes_between_members_as_percent_of_their_mean_size": 1.0}, "r²SCAN against HSE06": {"on_each_member's_sign": {"agree": 2, "disagree": 0}, "on_each_pair's_order": {"agree": 0, "disagree": 1}, "mean_difference": -5.0, "mean_absolute_difference_as_percent_of_the_mean_size": 14.7, "mean_absolute_difference_in_changes_between_members_as_percent_of_their_mean_size": 112.5}, "PBEsol against HSE06": {"on_each_member's_sign": {"agree": 2, "disagree": 0}, "on_each_pair's_order": {"agree": 0, "disagree": 0, "too_close_to_tell": 1}, "mean_difference": 0.3, "mean_absolute_difference_as_percent_of_the_mean_size": 14.4, "mean_absolute_difference_in_changes_between_members_as_percent_of_their_mean_size": 110.4}}}, {"quantity": "the principal hyperfine coupling of ¹¹⁵In, for the shell and along the axis where it's largest in HSE06, in MHz", "methods_and_checks": ["These are calculated by DFT in VASP, in HSE06, a dielectric-dependent PBE0, r²SCAN and PBEsol, all at HSE06's static structure, with no spin–orbit coupling. Even in the hybrids, a small isotropic part can be off by tens of per cent or more for that reason, as each record's tests on radicals show. Each cell has one k-point. For the same spin density a coupling goes as 1/S. Against measured couplings, HSE06's median error in size was 7% for nuclei other than transition-metal guests' own, which passed our check, and 39% for those, which missed it: d³ and d⁵ ions were too small, and the d⁷ and d⁸ ions of Co, Ni and Cu too large."], "members": [{"member": "Li_Zn, S = 1", "HSE06": -19.9, "DD-PBE0": -19.3, "r²SCAN": -29.0, "PBEsol": -28.0}, {"member": "v_Zn, S = 1/2", "note": "perhaps not the lowest state", "HSE06": -62.8, "DD-PBE0": -62.0, "r²SCAN": -72.4, "PBEsol": -35.0}], "agreement": {"margin": 1.0, "all methods": {"on_each_member's_sign": {"agree": 2, "disagree": 0}, "on_each_pair's_order": {"agree": 1, "disagree": 0}}, "DD-PBE0 against HSE06": {"on_each_member's_sign": {"agree": 2, "disagree": 0}, "on_each_pair's_order": {"agree": 1, "disagree": 0}, "mean_difference": 0.7, "mean_absolute_difference_as_percent_of_the_mean_size": 1.7, "mean_absolute_difference_in_changes_between_members_as_percent_of_their_mean_size": 0.5}, "r²SCAN against HSE06": {"on_each_member's_sign": {"agree": 2, "disagree": 0}, "on_each_pair's_order": {"agree": 1, "disagree": 0}, "mean_difference": -9.35, "mean_absolute_difference_as_percent_of_the_mean_size": 22.6, "mean_absolute_difference_in_changes_between_members_as_percent_of_their_mean_size": 1.2}, "PBEsol against HSE06": {"on_each_member's_sign": {"agree": 2, "disagree": 0}, "on_each_pair's_order": {"agree": 1, "disagree": 0}, "mean_difference": 9.85, "mean_absolute_difference_as_percent_of_the_mean_size": 43.4, "mean_absolute_difference_in_changes_between_members_as_percent_of_their_mean_size": 83.7}}}, {"quantity": "the principal hyperfine coupling of ¹⁷O, for the shell and along the axis where it's largest in HSE06, in MHz", "methods_and_checks": ["These are calculated by DFT in VASP, in HSE06, a dielectric-dependent PBE0, r²SCAN and PBEsol, all at HSE06's static structure, with no spin–orbit coupling. Even in the hybrids, a small isotropic part can be off by tens of per cent or more for that reason, as each record's tests on radicals show. Each cell has one k-point. For the same spin density a coupling goes as 1/S. Against measured couplings, HSE06's median error in size was 7% for nuclei other than transition-metal guests' own, which passed our check, and 39% for those, which missed it: d³ and d⁵ ions were too small, and the d⁷ and d⁸ ions of Co, Ni and Cu too large."], "members": [{"member": "Li_Zn, S = 1", "HSE06": -150.0, "DD-PBE0": -150.0, "r²SCAN": -145.0, "PBEsol": -81.9}, {"member": "v_Zn, S = 1/2", "note": "perhaps not the lowest state", "HSE06": -254.0, "DD-PBE0": -253.0, "r²SCAN": -268.0, "PBEsol": -190.0}], "agreement": {"margin": 1.0, "all methods": {"on_each_member's_sign": {"agree": 2, "disagree": 0}, "on_each_pair's_order": {"agree": 1, "disagree": 0}}, "DD-PBE0 against HSE06": {"on_each_member's_sign": {"agree": 2, "disagree": 0}, "on_each_pair's_order": {"agree": 1, "disagree": 0}, "mean_difference": 0.5, "mean_absolute_difference_as_percent_of_the_mean_size": 0.2, "mean_absolute_difference_in_changes_between_members_as_percent_of_their_mean_size": 1.0}, "r²SCAN against HSE06": {"on_each_member's_sign": {"agree": 2, "disagree": 0}, "on_each_pair's_order": {"agree": 1, "disagree": 0}, "mean_difference": -4.5, "mean_absolute_difference_as_percent_of_the_mean_size": 4.7, "mean_absolute_difference_in_changes_between_members_as_percent_of_their_mean_size": 18.3}, "PBEsol against HSE06": {"on_each_member's_sign": {"agree": 2, "disagree": 0}, "on_each_pair's_order": {"agree": 1, "disagree": 0}, "mean_difference": 66.0, "mean_absolute_difference_as_percent_of_the_mean_size": 32.7, "mean_absolute_difference_in_changes_between_members_as_percent_of_their_mean_size": 3.9}}}, {"quantity": "the principal hyperfine coupling of ⁶⁷Zn, for the shell and along the axis where it's largest in HSE06, in MHz", "methods_and_checks": ["These are calculated by DFT in VASP, in HSE06, a dielectric-dependent PBE0, r²SCAN and PBEsol, all at HSE06's static structure, with no spin–orbit coupling. Even in the hybrids, a small isotropic part can be off by tens of per cent or more for that reason, as each record's tests on radicals show. Each cell has one k-point. For the same spin density a coupling goes as 1/S. Against measured couplings, HSE06's median error in size was 7% for nuclei other than transition-metal guests' own, which passed our check, and 39% for those, which missed it: d³ and d⁵ ions were too small, and the d⁷ and d⁸ ions of Co, Ni and Cu too large."], "members": [{"member": "Li_Zn, S = 1", "HSE06": -10.1, "DD-PBE0": -10.1, "r²SCAN": -12.0, "PBEsol": -8.48}, {"member": "v_Zn, S = 1/2", "note": "perhaps not the lowest state", "HSE06": -2.73, "DD-PBE0": -2.67, "r²SCAN": -4.84, "PBEsol": -3.46}], "agreement": {"margin": 1.0, "all methods": {"on_each_member's_sign": {"agree": 2, "disagree": 0}, "on_each_pair's_order": {"agree": 1, "disagree": 0}}, "DD-PBE0 against HSE06": {"on_each_member's_sign": {"agree": 2, "disagree": 0}, "on_each_pair's_order": {"agree": 1, "disagree": 0}, "mean_difference": 0.03, "mean_absolute_difference_as_percent_of_the_mean_size": 0.5, "mean_absolute_difference_in_changes_between_members_as_percent_of_their_mean_size": 0.8}, "r²SCAN against HSE06": {"on_each_member's_sign": {"agree": 2, "disagree": 0}, "on_each_pair's_order": {"agree": 1, "disagree": 0}, "mean_difference": -2.0, "mean_absolute_difference_as_percent_of_the_mean_size": 31.3, "mean_absolute_difference_in_changes_between_members_as_percent_of_their_mean_size": 2.8}, "PBEsol against HSE06": {"on_each_member's_sign": {"agree": 2, "disagree": 0}, "on_each_pair's_order": {"agree": 1, "disagree": 0}, "mean_difference": 0.445, "mean_absolute_difference_as_percent_of_the_mean_size": 18.3, "mean_absolute_difference_in_changes_between_members_as_percent_of_their_mean_size": 31.9}}}]}